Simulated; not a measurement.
{"formula": "Ti3Co4In", "space_group": "R-3m", "property": "plasma frequency and Fermi velocity", "method": {"name": "r²SCAN", "program": "The DFT code and BoltzTraP2 26.3.1", "known_error": "In our tests on 28 metals, its plasma frequencies missed the measured ones by 13% in the median and were mostly too high, most of all in the magnets Fe and FeSn, at 1.7 and 2.6 times the measured."}, "notes": ["BoltzTraP2 interpolated the bands from 1513 irreducible k-points. The sums over the Fermi surface are at 300 K, without spin–orbit coupling. The plasma frequency is Drude's, unscreened. All electrons are taken to have one mean free path λ, which isn't calculated. Correlations that make electrons heavier are left out.", "These are the figures of the magnetic order that is given, and can change much with that order.", "The remaining notes are on the crystal's structure and ground state.", "r²SCAN can give a metal moments that are too large, or that the real one lacks, and can choose the wrong order."], "structure": {"cell": {"a": 4.244, "c": 20.952}, "sites": [["Ti", "3a", 0, 0, 0], ["Ti", "6c", 0, 0, 0.2486], ["Co", "6c", 0, 0, 0.1185], ["Co", "6c", 0, 0, 0.3702], ["In", "3b", 0, 0, 0.5]], "relaxed_in": "r²SCAN", "starting_structure": "a guess, made by putting other elements into another crystal's structure, and relaxing or resizing it with learned potentials"}, "values": {"plasma_frequency_eV": 2.33, "rms_fermi_velocity_1e5_m_per_s": 3.13, "resistivity_times_mean_free_path_1e-16_ohm_m2": 30.1, "lowest_plasma_frequency_eV": 2.26, "highest_plasma_frequency_eV": 2.46, "resistivity_times_mean_free_path_along_best_axis_1e-16_ohm_m2": 27.0, "resistivity_times_mean_free_path_along_worst_axis_1e-16_ohm_m2": 31.9, "spin_polarisation_of_current_percent": 100}, "ground_state": {"method": "r²SCAN", "program": "dft", "energy_above_hull_meV_per_atom": 0, "magnetic_order": "ferromagnetic"}, "notes_on_the_results": {"notes": ["The plasma frequency is 2.26 eV in the ab plane and 2.46 along c, with a root mean square of 2.33.", "The resistivity times λ is 31.9 × 10⁻¹⁶ Ω m² in the ab plane and 27.0 along c, with a harmonic mean of 30.1.", "The mean plasma frequency is 2.33 eV for the majority spin and 0.00 eV for the minority spin, which add in squares. In these sums the two spins have 0.29 and 0.00 states per eV and atom. With one relaxation time, the current's spin polarisation is 100%, in favour of the majority spin."]}, "run_times": {"this_property": ["r²SCAN single point with band energies, 9 runs (8 atoms, 864 k-points, spin-polarised): from 12 s (bands at 98 k-points) to 29 s (bands at 505 k-points) on 16 vCPUs (AMD EPYC), summing to 3.2 min.", "BoltzTraP2, band interpolation and Boltzmann transport, 4 runs (8 atoms, 8 bands): from 6 s (98 irreducible k-points) to 20 s (1,513 irreducible k-points) on 4 vCPUs (AMD EPYC), summing to 38 s.", "Together these used 55 vCPU-minutes."]}}